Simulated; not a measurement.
{"film": "amorphous In–Zn oxide (In:Zn = 1:3)", "defect": "one F in place of an O", "series": "F atoms in place of O in amorphous In–Zn oxide (In:Zn = 1:3), from site to site", "method": "Plane-wave PAW DFT in our DFT code, at the one k-point (¼, ¼, ¼) and at the film's own fixed lattice. r²SCAN found the structures, with the middle of a smooth cutoff at 330 eV in the searches and then at 540 eV. HSE06, DD-PBE0 and HISS are single points at those structures, at 510 eV. DD-PBE0 has 1/ε∞ = 0.252 of exact exchange, by the film's calculated ε∞, and HISS is a double range-separated hybrid. An even number of electrons was relaxed without spin, and then tested for a lower magnetic state in r²SCAN, but not in the hybrids. \"HSE06, relaxed\" is no single point, but has each structure converged again in HSE06. At each charge DFT relaxed starting structures about the site. Where a first round of those gave a form of the wanted sort, with an even number of electrons, a learned potential proposed more. The lowest form of that sort was taken, which needn't be the lowest in the cell. Where hops were searched, it then settled, step by step, into any lower minimum that it reaches with its charge kept, either over less than 0.2 eV or, if that minimum is no hop away, by a way no higher than its lowest hop. The film wasn't annealed about it. At +1 it's the ion F⁻ at the chosen O's site, or within 2.5 Å of it. At −1, r²SCAN searched for a form that traps two further electrons on metals, of which one lies within 4.2 Å of that site or of the ion. Where there is none, or the level (+1/−1) lies over the conduction edge, it's a shallow donor as far as this search shows, and any such trap is at most metastable. Its starts had the ion at or beside its site, so that form and level are for an ion that has had no time to diffuse away. Parting into a neutral vacancy and a distant ion is often lower, and is estimated apart, where both were calculated. That adds the vacancy's formation energy to that of the added ion that is its cell's lowest in r²SCAN, with no interaction or barrier. Charge 0 wasn't searched, since all three traps of one electron that we tested gave it to the band in a larger cell. A hop moves the defect by over 1.5 Å, or changes which anions are bonded to each other. It keeps its charge all the way, and in r²SCAN has a barrier back of at least 0.15 eV. Ways on which the charge leaves for a band weren't aimed at, and don't count. A move of under 2.5 Å counts only if the ion both loses a metal and gains one. Changing places with an O was hardly searched. A hop may only cross the void that it's in, and leaving that can take several times as much, so the lowest doesn't show how mobile it is. Its hops were aimed at places between the film's atoms. Most leave its own site vacant, though an O may move in. Those by way of a second vacancy, which may be far lower, weren't searched. A hop's barrier is r²SCAN's highest saddle over the start, with no zero-point energy or correction for images. Where it has several, those within 0.1 eV of that one were tested too, and some lower ones, as where its prefactor is large. Its rate adds the waiting time over any of them that lengthens the wait by a quarter or more in some method. An untested one may still be the slowest. A rate is along that one way, and counts no time in any minimum but the start. A hop's end may fall further. A single hop may be undone, so these aren't the activation energies of diffusion. Climbing-image nudged elastic bands (NEBs) ran towards the likeliest neighbouring minima. A saddle was sought at each hump, and any that converged was relaxed down both sides, until saddles, or NEBs with no hump, joined the two ends, or a few rounds had run. The lowest hops found are given, with each sort of end in turn. Rates are from harmonic transition-state theory with quantum modes and no thermal expansion, times Skodje and Truhlar's tunnelling factor for a parabolic barrier. A prefactor is one saddle's rate divided by exp(−barrier/kT), so it includes the zero-point energy, which the barrier leaves out. Every method's rate has r²SCAN's prefactor, in which any other mode within 15 cm⁻¹ of zero counts as 15. The modes are the whole cell's, at the lower cutoff. Structures and charges are r²SCAN's. A way that was still unjoined after a few rounds of NEBs was dropped, unless those put it under every joined hop, in which case more were run. In, Ga and Zn count as bonded to O, F or N within 2.65, 2.35 and 2.5 Å, and to Cl within 0.35 more. Two anions are bonded within 2.1 Å, or 2.3 with Cl. A metal's count of O leaves out an added O₂. Its bond to O is broken or made if it passes that length by 0.15 Å on both sides.", "film's_making": "The film is modelled by 7 cubic, periodic and stoichiometric cells of 153 atoms, with no surface and no hydrogen of their own. A learned potential cooled each from a melt, at 30 K/ps from 1,900 to 700 K, at no pressure. Most compositions were cooled more slowly, but those like this one then tend to crystallise. 3 more of this film's cells were dropped for beginning to crystallise. r²SCAN relaxed the cells to zero pressure, though a cube keeps a shear stress of about 1 GPa, and aged them: it put a vacancy (neutral, and +2) or a proton at each O, or a hydride beside each metal atom, relaxed, undid that and relaxed again, and kept any form that was over 0.04 eV lower with no O–O or metal–metal bond. A wider search can still find lower ones. A sputtered or ALD film isn't made so, and its structure may differ.", "known_errors": "At 14 sites of seven such defects in two compositions, r²SCAN's search was repeated with about twice the starts and paths. Two, of F and Cl in an O's place, found lower starts and hadn't ended. Of the others' 14 lowest barriers, eight stayed within 0.05 eV, and six fell, by 3 to 23%, so a lower hop is often missed. Converged again in cells four times as large, in r²SCAN at the lower cutoff, 13 barriers moved by 0.06 eV (root mean square; 4% of their mean), and one of them by about 20%. Another, which moves 26 atoms, didn't converge there. At the same structures, 94 r²SCAN barriers, none of them O₂'s, differed in VASP by 0.05 eV (root mean square; 4% of their mean), and the oxide ion's by 9%. Against the RPA at the same structures, 131 barriers of F, Cl, N₂ and the oxide ion differed by 8% in r²SCAN, 4% in HSE06, 5% in DD-PBE0 and 14% in HISS (root mean squares, over their mean of 1.3 eV). These defects' prefactors weren't tested, and nor was the harmonic approximation.", "lab_check": "We know of no measured barrier or rate that is surely this defect's, so these values are unchecked.", "cell": {"atoms": "In18 Zn54 O81", "side_Å": 12.42, "film's_density_g/cm³": 6.03}, "site": "cell 7, site 131 (InZn3), an O that was chosen at random, apart from its cell's others", "charges": [{"charge": "+1", "start": {"it_is": "a fluoride ion", "its_anions": [{"atom": "F", "its_metals_(and_how_many_O_each_has)": "Zn at 2.09 Å (3 O), In at 2.10 Å (4 O), Zn at 2.16 Å (4 O)", "Bader_charge_e": -0.79}]}, "search": "18 relaxations at neighbouring places, 17 NEBs and 19 saddles, some of which may be the same", "hops": [{"hop": "F changes places with an O", "its_move_Å": 3.37, "its_metals": {"kept": "In", "lost": "Zn2", "gained": "In2"}, "from_its_site_at_the_start_and_the_end_Å": [0.8, 2.8], "an_O_ends_within_1_Å_of_where_it_was": true, "saddles_on_the_way": 3, "film's_change": {"furthest_move": "F by 3.37 Å", "move_over_0.5_Å": "1 F and 1 O", "bonds_broken": "1 In–O", "bonds_made": "2 Zn–O"}, "saddle": {"its_unstable_mode_moves_most": "F", "its_anions": [{"atom": "F", "its_metals_(and_how_many_O_each_has)": "Zn at 2.03 Å (4 O), In at 2.14 Å (5 O)", "Bader_charge_e": -0.81}], "atoms_within_3.5_Å_of_the_moving_F_xyz": "F 0.00 0.00 0.00; Zn 1.79 -0.96 0.12; In -2.11 0.33 0.07; O 1.97 0.88 1.13; O -1.22 2.19 -0.02; O -1.83 -1.72 -0.27; Zn 0.74 2.35 0.63; Zn -0.69 -1.64 -1.88; O 1.18 -2.02 -1.41; O 1.02 -1.87 1.76; Zn -0.39 1.96 -1.97; O -1.37 0.15 -2.47; Zn -0.54 -2.63 0.99; In 0.98 0.00 2.81", "imaginary_wavenumber_cm⁻¹": 95}, "end": {"it_is": "a fluoride ion", "its_anions": [{"atom": "F", "its_metals_(and_how_many_O_each_has)": "In at 2.09 Å (5 O), In at 2.21 Å (4 O), In at 2.32 Å (5 O)", "Bader_charge_e": -0.8}]}, "end_over_the_start_eV": {"r²SCAN": -0.19, "HSE06": -0.2, "DD-PBE0": -0.2, "HISS": -0.22, "HSE06, relaxed": -0.2}, "barrier_eV": {"r²SCAN": 1.56, "HSE06": 1.59, "DD-PBE0": 1.59, "HISS": 1.65, "HSE06, relaxed": 1.59}, "barrier's_range_across_methods": {"eV": 0.09, "percent_of_their_mean": 5}, "zero-point_change_eV": -0.01, "rates": {"100 °C": {"prefactor_THz": 4.2, "log10_of_the_rate_per_second": {"r²SCAN": -8.5, "HSE06": -8.8, "DD-PBE0": -8.9, "HISS": -9.7, "HSE06, relaxed": -8.8}, "range_in_decades": 1.2}, "250 °C": {"prefactor_THz": 4.3, "log10_of_the_rate_per_second": {"r²SCAN": -2.4, "HSE06": -2.7, "DD-PBE0": -2.7, "HISS": -3.3, "HSE06, relaxed": -2.7}, "range_in_decades": 0.8}, "400 °C": {"prefactor_THz": 4.4, "log10_of_the_rate_per_second": {"r²SCAN": 0.9, "HSE06": 0.7, "DD-PBE0": 0.7, "HISS": 0.3, "HSE06, relaxed": 0.8}, "range_in_decades": 0.6}}}], "barriers_of_the_other_hops_that_were_found,_in_r²SCAN_at_the_lower_cutoff_eV": [1.88, 1.97, 2.08, 2.38, 3.07], "notes": ["r²SCAN's search also met a minimum 0.19 eV under the start, with the defect 3.4 Å away and 2 of the atoms moved by over 0.5 Å."]}], "note_on_the_runs": "A run of rough relaxations has up to four, with the time of all and the steps of the longest.", "run_times": ["rough r²SCAN relaxations of a search, in our DFT code, 5 runs (153 atoms): 347 to 1,247 s each on 4 vCPUs (AMD EPYC, Intel Xeon).", "rough r²SCAN bands, with their saddles and descents, in our DFT code, 17 runs (153 atoms): 134 to 4,630 s each on 4 vCPUs (AMD EPYC, Intel Xeon).", "r²SCAN saddle search and single point, in our DFT code (153 atoms): 235 s on 8 vCPUs (AMD EPYC).", "single points in HSE06, DD-PBE0, HISS, with the search for lower states, in our DFT code, 2 runs (153 atoms): 37 to 40 s each on one H100.", "HSE06 saddle search and single point, in our DFT code (153 atoms): 26 s on one H100.", "r²SCAN relaxation and single point, in our DFT code (153 atoms): 402 s on 8 vCPUs (Intel Xeon).", "HSE06 relaxation and single point, in our DFT code (153 atoms): 23 s on one H100.", "the whole cell's rough r²SCAN force constants, by finite differences, in our DFT code, 2 runs (153 atoms): 150 to 154 s each on one H100."]}